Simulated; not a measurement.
{"formula": "Y2(SO4)3", "space_group": "C2/c", "property": "elastic stiffness", "method": {"name": "r²SCAN, from the stresses under strains of about 1% with the atoms relaxed, at 0 K", "program": "dft", "known_error": "In our tests of r²SCAN on semiconductors and insulators without moments, the bulk modulus was typically 6% from the measured one (167 crystals), and the shear modulus 4%, mostly too high (57)."}, "notes": ["The constants are the independent ones, in Voigt's notation, with x along a and y in the plane of a and b.", "The first three moduli are a polycrystal's, as Hill's means of Reuss's and Voigt's bounds, and they give the sound speeds and the Debye temperature. The hydrostatic bulk modulus is a single crystal's, in the limit of zero pressure. The minimum conductivity is Cahill's estimate of what vibrations alone would carry in the same solid fully disordered, at high temperature, and isn't the crystal's.", "An elastically stable crystal can still have unstable vibrations.", "The remaining notes are on the crystal's structure and ground state.", "The gap in r²SCAN is typically 20 to 30% too narrow, by our tests."], "values": {"bulk_modulus_GPa": 69.8, "shear_modulus_GPa": 35.4, "young_modulus_GPa": 90.8, "poisson_ratio": 0.28, "elastically_stable": true, "elastic_constants_GPa": {"C11": 157, "C12": 45.5, "C13": 30.0, "C22": 153, "C23": 48.1, "C33": 102, "C44": 23.8, "C55": 35.1, "C66": 32.3, "C15": 17.4, "C25": 10.6, "C35": 8.1, "C46": -4.9}, "density_g_per_cm3": 3.44, "hydrostatic_bulk_modulus_GPa": 66.2, "bulk_modulus_bounds_GPa": [66.2, 73.3], "shear_modulus_bounds_GPa": [33.3, 37.5], "universal_anisotropy_index": 0.74, "bulk_over_shear_modulus": 1.97, "young_moduli_along_x_y_z_GPa": [135, 123, 85.4], "linear_compressibilities_along_x_y_z_per_TPa": [4.59, 3.22, 7.29], "longitudinal_sound_speed_km_per_s": 5.83, "transverse_sound_speed_km_per_s": 3.21, "mean_sound_speed_km_per_s": 3.57, "debye_temperature_K": 450, "minimum_lattice_thermal_conductivity_W_per_m_K": 1.2}, "measured": ["Measured on Y2(SO4)3 (phase not stated): density 2.61 g/cm³.", "Measured on Y2(SO4)3 (phase not stated): density 2.612 g/cm³."], "structure": {"cell": {"a": 21.26, "b": 6.555, "c": 6.863, "beta": 110.02}, "sites": [["Y", "8f", 0.1338, 0.153, 0.1144], ["S", "4e", 0, 0.1592, 0.25], ["S", "8f", 0.1814, 0.3107, 0.6666], ["O", "8f", 0.0376, 0.2866, 0.1516], ["O", "8f", 0.0488, 0.0257, 0.4016], ["O", "8f", 0.1458, 0.4964, 0.1062], ["O", "8f", 0.149, 0.1821, 0.7872], ["O", "8f", 0.1751, 0.1855, 0.481], ["O", "8f", 0.2488, 0.1547, 0.2079]], "relaxed_in": "r²SCAN", "starting_structure": "a guess, made by putting other elements into another crystal's structure, and relaxing or resizing it with learned potentials"}, "ground_state": {"method": "r²SCAN", "program": "dft", "energy_above_hull_meV_per_atom": 0, "magnetic_order": "none"}, "run_times": {"this_property": ["r²SCAN relaxation in a fixed cell for the elastic constants, 9 runs (34 atoms, 36 k-points): from 22 s to 54 s (both of those: 6 steps) on 16 vCPUs (Intel Xeon), summing to 5.3 min."]}}